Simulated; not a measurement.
{"material": "I-4 InPS₄(100) on P2₁/c La₂Si₂O₇(001)", "family": "junctions of semiconductors and insulators", "design": {"substrate": "La2Si2O7", "film": "InPS4", "fit": 1}, "method": "One abrupt interface between two stoichiometric slabs in vacuum, at 0 K, with the film strained to the substrate. Indices are on the axes of each space group's standard setting. Each crystal was relaxed beforehand in r²SCAN+rVV10 in VASP. The learned potential PET-MAD ranked its faces and endings, and with D3 chose the arrangement, and but for magnetic metals and some other magnets set the film's thinning and inner displacements and each slab's far face, which DFT holds as they are. r²SCAN+rVV10 in our DFT code (PAW, 480 eV, dipole correction) relaxed up to 6 Å on each side of the interface, and the same atoms of each slab alone, for up to three pairs of endings. The values are those of the pair with the highest work of separation less the cost of its two cuts, which is the potential's less what the bare slabs gain in DFT. Band edges are those of the unstrained bulk crystals in HSE06, plus any spin–orbit shift from r²SCAN in VASP, lined up by the atoms' potentials in each slab's middle, and followed to the interface along any field there.", "check_against_measurements": {"summary": "The valence offsets were compared with published measurements on 103 pairs, whatever face was measured, and the conduction offsets on 40, many of them derived from measured gaps. They were 0.91 and 0.93 eV off (root mean square). Half of the valence offsets were within 0.38 eV, but 19 missed by over 1 eV, and the worst by 3.9 eV. Sorted afterwards, those with a face that is said to be made neutral by a partly filled plane, or with a warning of a field, did no better than predicting no change, and those with a gap of over 6 eV were about 1.2 eV off. The work and the dipole are unchecked. About a fifth of the library was added after this comparison: most of its magnets, ordered alloys and semimetals, every crystal of over 24 atoms, and those with Pr, Nd or a noble gas.", "properties": {"valence offset": {"bar": "missed, with a mean error in a change of 0.92 eV, against a bar of 0.35 and 1.76 for predicting no change", "least_change_taken_as_resolved": "0.95 eV"}, "conduction offset": {"bar": "missed, with a mean error in a change of 0.70 eV, against a bar of 0.35 and 1.42 for predicting no change", "least_change_taken_as_resolved": "0.95 eV"}}}, "known_limit": "Our DFT code often warns that a k-mesh, which is shifted off Γ, lacks the crystal's symmetry. For 107 bulk crystals with that warning, the HSE06 gaps were within 0.1 eV of VASP's. Its effect on the slabs is untested.", "warnings": ["Only those faces of La₂Si₂O₇ that have small cells were tried, so it may have one of lower energy.", "Nothing tests how far the two crystals would react in time, or whether this interface could be grown. Other faces, endings or oxygen contents can give very different values."], "caution": "Some of these results are doubtful; see the notes after them.", "substrate": {"formula": "La2Si2O7", "space_group": "P2_1/c", "lattice_lengths_A": [5.424, 8.746, 14.177], "face": "(001)", "cells_in_the_ending": 1, "outer_planes_before_relaxing": "LaO₂, SiO at 0.9 Å, LaO₂ at 2.1 Å, O₂ at 2.4 Å", "on_the_relaxed_bare_face": "each element's outermost atom lies at a depth of 0.0 Å for O, 1.0 Å for La and 1.1 Å for Si", "hse06_gap_eV": 6.95, "r2scan_rvv10_gap_without_spin_orbit_coupling_eV": 5.57, "spin_orbit_coupling_included": true, "bare_ionisation_energy_eV": 7.42, "bare_electron_affinity_eV": 0.48}, "film": {"formula": "InPS4", "space_group": "I-4", "lattice_lengths_A": [5.637, 5.637, 9.058], "face": "(100)", "cells_in_the_ending": 1, "outer_planes_before_relaxing": "S₂, InP at 1.3 Å, S₂ at 2.6 Å, S₂ at 2.9 Å (the cut goes through a plane of S₃, and leaves it partly filled, with S₂)", "on_the_relaxed_bare_face": "each element's outermost atom lies at a depth of 0.0 Å for S, 1.1 Å for P and 2.0 Å for In", "note": "The lattice lengths are the unstrained crystal's, and the bare levels the strained film's.", "hse06_gap_eV": 3.47, "r2scan_rvv10_gap_without_spin_orbit_coupling_eV": 2.81, "spin_orbit_coupling_included": true, "bare_ionisation_energy_eV": 7.28, "bare_electron_affinity_eV": 3.81}, "fit": "1 cell of InPS₄(100) on 1 of La₂Si₂O₇(001), with [010] along [100], in 47.4 Å² and 108 atoms; the film is strained by −3.5% and −3.8% in the plane and +3.3% along its normal", "values": {"valence_offset_eV": 1.61, "conduction_offset_eV": -1.87, "work_of_separation_J_per_m2": 1.31, "shortest_distance_across_A": 2.15, "interface_dipole_eV": 1.47, "alignment": "straddling (type I), with the lower conduction edge in InPS₄ and the higher valence edge in InPS₄"}, "standard_errors": {"valence_offset_eV": 0.62, "conduction_offset_eV": 0.62, "interface_dipole_eV": 0.17, "shortest_distance_across_A": 0.06}, "definitions": {"valence_offset_eV": "The film's valence edge less the substrate's.", "conduction_offset_eV": "The film's conduction edge less the substrate's.", "work_of_separation_J_per_m2": "The energy to part the interface into two relaxed slabs, with the film still strained.", "shortest_distance_across_A": "The shortest distance between an atom of the substrate and one of the film.", "interface_dipole_eV": "How far joining raises the film's levels against the substrate's, from where a common vacuum level puts them.", "standard_errors": "Rough allowances for tied endings, a field in a slab, charge in r²SCAN's bands or a semimetal's gap on the k-mesh. They aren't statistical, and leave out the method's own error."}, "search": ["the learned potential PET-MAD, with D3's dispersion, relaxed 64 placings of 2 pairs of endings, and has a work of separation of 1.35 J/m² for this one", "La₂Si₂O₇ ends, before relaxing and in one cell of its face, in LaO₂, SiO at 0.9 Å, LaO₂ at 2.1 Å, O₂ at 2.4 Å", "InPS₄ ends, before relaxing and in one cell of its face, in S₂, InP at 1.3 Å, S₂ at 2.6 Å, S₂ at 2.9 Å (the cut goes through a plane of S₃, and leaves it partly filled, with S₂)"], "other_endings": ["in the same DFT with La₂Si₂O₇ ending in LaO, O at 0.4 Å, SiO at 1.2 Å, LaO₂ at 2.4 Å, which ranks 0.11 J/m² behind: valence offset +0.37 eV, conduction offset −3.11 eV, dipole +1.14 eV and work of separation 1.31 J/m², with a bare ionisation energy of 6.51 eV for La₂Si₂O₇ and In–O nearest across (its joined cell's furthest atom, of O, moved 0.70 Å)", "another pair of endings ties with the first, in this ranking or in the potential's alone, so its values could have come first"], "bonding": "shortest distance across 2.15 Å (In–O, the film's atom first); contacts within 1.17 times their covalent radii and 0.7 Å of both atoms' shortest: In–O 4.2 per nm² at 2.15–2.27 Å, In–Si 2.1 per nm² at 2.84 Å, S–La 10.5 per nm² at 3.08–3.51 Å, P–La 2.1 per nm² at 3.64 Å", "structure": {"cell_A": [[5.424, 0.0, 0.0], [0.0, 8.746, 0.0], [0.0, 0.0, 53.76]], "symbols": "O O La Si O O La O O O Si Si O O O La O O Si La O O O O La Si O O La O O O Si Si O O O La O O Si La O O O O La Si O O La O O O Si Si O O O La O O Si La O O S S In P S S S S In P S S S S In P S S S S In P S S S S In P S S S S In P S S S S In P S S", "substrate_atoms": 66, "positions_from_the_learned_potential_A": [[0.54, 3.92, 7.4], [3.5, 3.25, 6.78], [1.68, 2.15, 7.32], [4.41, 4.22, 7.72], [4.05, 5.78, 7.76], [1.25, 6.98, 8.93], [4.32, 7.54, 9.02], [0.1, 1.23, 8.99], [4.15, 3.62, 9.27], [2.94, 1.24, 9.23], [4.28, 2.06, 9.69], [1.47, 6.64, 10.47], [2.85, 7.35, 10.98], [1.41, 5.08, 10.94], [0.22, 7.45, 11.2], [1.46, 0.93, 11.24], [4.53, 1.91, 11.28], [1.96, 2.87, 12.37], [1.58, 4.43, 12.43], [4.2, 7.08, 13.12], [2.81, 5.11, 13.25], [0.22, 4.67, 13.31], [2.73, 0.29, 13.41], [0.14, 0.74, 13.48], [4.17, 2.7, 13.6], [1.37, 0.06, 14.29], [0.98, 7.25, 14.36], [3.78, 6.43, 15.42], [1.49, 5.32, 15.48], [2.77, 3.1, 15.61], [1.54, 0.69, 15.79], [0.18, 3.02, 15.87], [1.55, 2.23, 16.29], [4.07, 6.52, 17.0], [0.01, 5.73, 17.43], [4.07, 8.06, 17.51], [2.84, 5.65, 17.68], [4.12, 3.43, 17.82], [1.83, 2.32, 17.87], [4.63, 1.5, 18.94], [4.24, 8.68, 19.0], [1.44, 6.04, 19.69], [0.05, 8.01, 19.82], [2.88, 8.45, 19.88], [5.39, 4.08, 19.98], [2.8, 3.64, 20.05], [1.41, 1.67, 20.17], [4.04, 4.32, 20.85], [3.66, 5.88, 20.9], [1.03, 6.66, 22.07], [4.16, 7.8, 22.07], [5.36, 1.27, 22.02], [4.19, 3.69, 22.34], [2.76, 1.4, 22.44], [4.19, 2.13, 22.79], [1.29, 6.68, 23.66], [2.72, 7.35, 24.06], [1.06, 5.21, 24.33], [0.12, 7.69, 24.26], [1.32, 1.21, 24.48], [4.55, 1.95, 24.33], [1.16, 3.03, 25.95], [1.37, 4.64, 25.84], [4.08, 6.94, 26.19], [2.82, 5.15, 26.29], [0.16, 5.15, 26.82], [1.57, 1.81, 46.98], [3.89, 8.16, 46.87], [0.26, 2.1, 44.93], [2.7, 0.51, 45.84], [1.19, 8.31, 44.66], [3.45, 1.62, 44.22], [4.17, 6.13, 44.06], [1.22, 4.04, 43.75], [2.5, 7.38, 42.7], [5.21, 5.05, 42.68], [3.88, 3.94, 41.62], [0.84, 6.14, 41.3], [1.44, 1.77, 41.15], [3.85, 8.37, 40.86], [5.21, 2.98, 39.77], [2.5, 0.7, 39.77], [1.15, 8.37, 38.67], [3.55, 1.77, 38.39], [4.16, 6.14, 38.24], [1.13, 4.0, 37.95], [2.5, 7.35, 36.86], [5.21, 5.07, 36.86], [3.86, 4.0, 35.76], [0.84, 6.14, 35.48], [1.44, 1.77, 35.33], [3.85, 8.37, 35.04], [5.21, 2.98, 33.94], [2.5, 0.7, 33.94], [1.15, 8.37, 32.85], [3.56, 1.75, 32.57], [4.15, 6.0, 32.41], [1.13, 3.9, 32.06], [2.5, 7.27, 31.12], [5.21, 5.0, 30.98], [3.89, 4.0, 29.79], [0.85, 6.16, 29.68], [1.36, 1.94, 29.3], [3.82, 8.38, 29.3], [5.21, 3.25, 27.75], [2.47, 0.71, 28.18], [1.41, 8.19, 26.98], [3.69, 1.49, 26.72]], "relaxed_positions_A": [[0.54, 3.92, 7.4], [3.5, 3.25, 6.78], [1.68, 2.15, 7.32], [4.41, 4.22, 7.72], [4.05, 5.78, 7.76], [1.25, 6.98, 8.93], [4.32, 7.54, 9.02], [0.1, 1.23, 8.99], [4.15, 3.62, 9.27], [2.94, 1.24, 9.23], [4.28, 2.06, 9.69], [1.47, 6.64, 10.47], [2.85, 7.35, 10.98], [1.41, 5.08, 10.94], [0.22, 7.45, 11.2], [1.46, 0.93, 11.24], [4.53, 1.91, 11.28], [1.96, 2.87, 12.37], [1.58, 4.43, 12.43], [4.2, 7.08, 13.12], [2.81, 5.11, 13.25], [0.22, 4.67, 13.31], [2.73, 0.29, 13.41], [0.14, 0.74, 13.48], [4.17, 2.7, 13.6], [1.37, 0.06, 14.29], [0.98, 7.25, 14.36], [3.78, 6.43, 15.42], [1.49, 5.32, 15.48], [2.77, 3.1, 15.61], [1.54, 0.69, 15.79], [0.18, 3.02, 15.87], [1.55, 2.23, 16.29], [4.07, 6.52, 17.0], [0.01, 5.73, 17.43], [4.07, 8.06, 17.51], [2.84, 5.65, 17.68], [4.12, 3.43, 17.82], [1.83, 2.32, 17.87], [4.63, 1.5, 18.94], [4.24, 8.68, 19.0], [1.44, 6.04, 19.69], [0.05, 8.01, 19.82], [2.88, 8.45, 19.88], [5.39, 4.08, 19.98], [2.8, 3.64, 20.05], [1.41, 1.67, 20.17], [4.04, 4.31, 20.86], [3.66, 5.88, 20.91], [1.03, 6.67, 22.07], [4.16, 7.81, 22.06], [5.37, 1.27, 22.06], [4.19, 3.69, 22.35], [2.77, 1.4, 22.46], [4.19, 2.13, 22.81], [1.29, 6.67, 23.66], [2.71, 7.37, 24.06], [1.12, 5.18, 24.3], [0.11, 7.65, 24.27], [1.32, 1.18, 24.45], [4.55, 1.96, 24.35], [1.15, 3.02, 25.95], [1.39, 4.62, 25.83], [4.07, 6.94, 26.17], [2.83, 5.12, 26.31], [0.16, 5.16, 26.79], [1.52, 1.82, 46.96], [3.84, 8.16, 46.85], [0.22, 2.1, 44.9], [2.66, 0.51, 45.82], [1.15, 8.31, 44.64], [3.41, 1.62, 44.2], [4.13, 6.13, 44.03], [1.17, 4.04, 43.72], [2.45, 7.38, 42.68], [5.17, 5.05, 42.65], [3.83, 3.94, 41.59], [0.79, 6.14, 41.28], [1.4, 1.77, 41.13], [3.8, 8.37, 40.84], [5.17, 2.98, 39.75], [2.45, 0.7, 39.75], [1.1, 8.37, 38.65], [3.51, 1.77, 38.37], [4.11, 6.14, 38.22], [1.09, 4.0, 37.93], [2.46, 7.36, 36.83], [5.16, 5.07, 36.83], [3.82, 4.0, 35.74], [0.79, 6.14, 35.46], [1.4, 1.77, 35.3], [3.8, 8.37, 35.01], [5.17, 2.98, 33.92], [2.45, 0.7, 33.92], [1.1, 8.37, 32.83], [3.53, 1.74, 32.54], [4.13, 6.0, 32.42], [1.12, 3.94, 32.08], [2.48, 7.26, 31.11], [5.19, 5.0, 30.98], [3.87, 3.98, 29.8], [0.83, 6.14, 29.67], [1.31, 1.97, 29.3], [3.8, 8.42, 29.34], [5.16, 3.26, 27.7], [2.43, 0.73, 28.21], [1.39, 8.18, 27.02], [3.65, 1.48, 26.72]], "largest_force_eV_per_A": 0.051}, "notes_on_the_results": {"warnings": ["InPS₄'s bare levels, and so the dipole, are those of its partly filled plane, and may be far from a real surface's. So may the line-up, where the crystals hardly bond."]}, "run_times": ["structure search with the learned potential PET-MAD and D3 (108 atoms): 422 s on 16 vCPUs (AMD EPYC).", "r²SCAN+rVV10 potentials and edges of a bulk crystal in our DFT code, 2 runs (6 to 44 atoms): 9 to 11 s each on 16 vCPUs (AMD EPYC).", "HSE06 band edges of a bulk crystal in our DFT code (44 atoms): 19 s on 60 vCPUs (AMD EPYC).", "HSE06 band edges of a bulk crystal in our DFT code (6 atoms): 31 s on 16 vCPUs (Intel Xeon).", "r²SCAN+rVV10 relaxation of a slab in our DFT code, 5 runs (42 to 108 atoms): 40 to 425 s each on 16 vCPUs (Intel Xeon).", "r²SCAN+rVV10 single point of a slab in our DFT code, 5 runs (42 to 108 atoms): 13 to 174 s each on 16 vCPUs (AMD EPYC, Intel Xeon)."]}